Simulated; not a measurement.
{"formula": "BaY2MnS5", "space_group": "I4/mcm", "property": "effective masses", "method": {"name": "r²SCAN without spin–orbit coupling or phonons, as the bare bands' conductivity masses, averaged over each edge's carriers at 300 K", "program": "The DFT code and BoltzTraP2 26.3.1", "known_error": "We have no test on magnets, whose masses depend strongly on the functional."}, "notes": ["A carrier's mass is the harmonic mean over directions.", "The distance to the next band is the least at one k-point, among the states within 0.1 eV of the edge.", "The moments are held in their order, which a real crystal may have lost at 300 K. Another order, even of nearly the same energy, can halve or double a heavy mass.", "Coordinates of k are in the reciprocal axes of the conventional cell.", "The remaining notes are on the crystal's structure and ground state.", "r²SCAN can choose the wrong magnetic order, or give one to a crystal that really has none."], "caution": "The crystal's structure or ground state is in some doubt; see the notes after the results.", "structure": {"cell": {"a": 7.721, "c": 13.65}, "sites": [["Ba", "4a", 0, 0, 0.25], ["Y", "8h", 0.1621, 0.6621, 0], ["Mn", "4b", 0, 0.5, 0.25], ["S", "4c", 0, 0, 0], ["S", "16l", 0.1508, 0.6508, 0.3706]], "relaxed_in": "r²SCAN", "starting_structure": "a guess, made by putting other elements into another crystal's structure, and relaxing or resizing it with learned potentials"}, "values": {"electron_mass_mₑ": 0.57, "electron_masses_by_direction_mₑ": {"in the ab plane": 0.43, "along c": 1.5}, "electron_density_of_states_mass_mₑ": 0.6, "effective_density_of_conduction_states_at_300_K_per_cm3": 1.2e+19, "conduction_bottom_at": "zone-boundary point k = (0, 0, 1)", "distance_to_the_next_conduction_band_of_its_spin_eV": 0.37, "hole_mass_mₑ": 2.5, "hole_masses_by_direction_mₑ": {"in the ab plane": 2.8, "along c": 2.0}, "hole_density_of_states_mass_mₑ": 5.5, "effective_density_of_valence_states_at_300_K_per_cm3": 3.2e+20, "valence_top_at": "zone-boundary point k = (0, 0, 1)", "distance_to_the_next_valence_band_of_its_spin_eV": 0.0}, "ground_state": {"method": "r²SCAN", "program": "dft", "energy_above_hull_meV_per_atom": 78, "magnetic_order": "antiferromagnetic"}, "notes_on_the_results": {"notes": ["The remaining notes are on the crystal's structure and ground state.", "Without a U, the gap in r²SCAN of a compound with moments on an open d shell can be several times too narrow."]}, "run_times": {"this_property": ["r²SCAN single point with band energies, 5 runs (18 atoms, 5×5×5 k-mesh, spin-polarised): from 24 s (bands at 20 k-points) to 88 s (bands at 320 k-points) on 16 vCPUs (AMD EPYC), summing to 5.3 min.", "BoltzTraP2, band interpolation and Boltzmann transport (18 atoms, 12 bands, 345 irreducible k-points): 5 s on 4 vCPUs (AMD EPYC).", "Together these used 85 vCPU-minutes."]}}